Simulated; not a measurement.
{"film": "amorphous Ga–Zn oxide (Ga:Zn = 1:2)", "defect": "an added H₂ molecule", "series": "H₂ molecules in amorphous Ga–Zn oxide (Ga:Zn = 1:2), from site to site", "method": "Plane-wave PAW DFT in our DFT code, at the one k-point (¼, ¼, ¼) and at the film's own fixed lattice. r²SCAN found the structures, with the middle of a smooth cutoff at 330 eV in the searches and then at 540 eV. HSE06, DD-PBE0 and HISS are single points at those structures, at 510 eV. DD-PBE0 has 1/ε∞ = 0.302 of exact exchange, by the film's calculated ε∞, and HISS is a double range-separated hybrid. An even number of electrons was relaxed without spin, and then tested for a lower magnetic state in r²SCAN, but in the hybrids only at saddles with a narrow gap. \"HSE06, relaxed\" is no single point, but has each structure converged again in HSE06. At each charge DFT relaxed starting structures about the site, and for a full shell that stayed there a learned potential proposed more. The lowest form at the site was taken, which needn't be the lowest in the cell. Where hops were searched, it then settled, step by step, into any lower minimum that it reaches with its electrons kept, either over less than 0.2 eV or, if that minimum is no hop away, by a way no higher than its lowest hop. Values are for the settled form unless they say otherwise. Only intact H₂ was searched, and a split pair may lie lower. Its turning is treated as a harmonic vibration, which is crude in a wide void. A hop moves an O or H by over 1.5 Å to another site, or changes what an H is bonded to. It keeps any trapped electrons at every minimum and saddle on its way, and in r²SCAN has a barrier back of at least 0.15 eV. Its barrier is r²SCAN's highest saddle over the start, with no zero-point energy or correction for images. Where it has several, those within 0.1 eV of that one were tested too, and some lower ones, as where its prefactor is large. Its rate adds the waiting time over any of them that lengthens the wait by a quarter or more in some method. An untested one may still be the slowest. A rate is along that one way, and counts no time in any minimum but the start. A hop's end may fall further. A single hop may be undone, so these aren't the activation energies of diffusion. Climbing-image nudged elastic bands (NEBs) ran towards the likeliest neighbouring minima. A saddle was sought at each hump, and any that converged was relaxed down both sides, until saddles, or NEBs with no hump, joined the two ends, or a few rounds had run. The lowest hops found are given, with each sort of end in turn. Rates are from harmonic transition-state theory with quantum modes and no thermal expansion, times Skodje and Truhlar's tunnelling factor for a parabolic barrier. A prefactor is one saddle's rate divided by exp(−barrier/kT), so it includes the zero-point energy, which the barrier leaves out. Every method's rate has r²SCAN's prefactor, in which any other mode within 15 cm⁻¹ of zero counts as 15. The modes are the whole cell's, at the lower cutoff. Structures and charges are r²SCAN's. In, Ga and Zn count as bonded to O within 2.65, 2.35 and 2.5 Å, and to H within 2.45, 2.2 and 2.25. A bond to O is broken or made if it passes that by 0.15 Å on both sides. Coordinates are in Å from the O, the vacant site, the H or the middle of two H.", "film's_making": "The film is modelled by 7 cubic, periodic and stoichiometric cells of 156 atoms, with no surface and no hydrogen of their own. A learned potential cooled each from a melt, at 30 K/ps from 1,900 to 700 K, at no pressure. Most compositions were cooled more slowly, but those like this one then tend to crystallise. 1 more of this film's cells was dropped for beginning to crystallise. r²SCAN relaxed the cells to zero pressure, though a cube keeps a shear stress of about 1 GPa, and aged them: it put a vacancy (neutral, and +2) or a proton at each O, or a hydride beside each metal atom, relaxed, undid that and relaxed again, and kept any form that was over 0.04 eV lower with no O–O or metal–metal bond. A wider search can still find lower ones. A sputtered or ALD film isn't made so, and its structure may differ.", "known_errors": "At 34 sites r²SCAN's search was repeated with twice the effort and another seed. Of their 50 lowest barriers, 37 stayed within 0.05 eV. The rest moved by a median of 24%, and three several-fold, mostly as the defect began in another form. At the full cutoff and with opposite finite differences, 12 hops' r²SCAN prefactors moved by 0.08 of a decade (root mean square; 20%), but the harmonic approximation itself wasn't tested. Converged again in cells eight times as large, in r²SCAN at the lower cutoff, 61 barriers moved by 0.10 eV (root mean square; 12% of their mean), and most where the defect rearranges the film widely. Nine more had saddles whose filled level lay over r²SCAN's conduction edge or within 0.3 eV of it, and at least four of those ionised. Even with their electrons kept at the defect, the nine fell by 25% on average (17% in HSE06 at those structures), and two by over 75%. At the same structures, 31 r²SCAN barriers differed in VASP by 0.05 eV (root mean square; 6%). Against the RPA at the same structures, 36 barriers of defects with H were on average 12% lower in r²SCAN, and 7 to 8% in HSE06 and DD-PBE0, while HISS's scattered by 12%. For 24 of bare vacancies, the root mean square difference was 5% in HSE06 and DD-PBE0, 10% in r²SCAN and 14% in HISS.", "lab_check": "We found no measured barrier or rate that is known to be this defect's, so these values are unchecked. Models of films' anneals and transistors' drift that were built on like calculations have missed their tests against measurements.", "cell": {"atoms": "Ga24 Zn48 O84", "side_Å": 12.56, "film's_density_g/cm³": 5.14}, "site": "cell 1, site 110, an O that was chosen beside its cell's widest void", "charges": [{"charge": "0", "start": {"hydrogen_is": "H₂", "hydrogen": [{"nearest_O_Å": 2.63, "other_H_Å": 0.754, "Bader_charge_e": -0.09}, {"nearest_O_Å": 2.181, "other_H_Å": 0.754, "Bader_charge_e": 0.08}]}, "search": "66 relaxations at neighbouring places, 62 NEBs and 66 saddles", "hops": [{"hop": "from H₂ to one H on metal and a hydroxyl", "saddles_on_the_way": 1, "H_moves_Å": [0.8, 1.27], "film's_change": {"furthest_move": "Zn by 0.97 Å", "move_over_0.5_Å": "2 Zn", "bonds_broken": "1 Zn–O", "bonds_made": "1 Zn–O"}, "saddle": {"its_unstable_mode_moves_most": "H", "hydrogen": [{"nearest_O_Å": 2.322, "its_metals": "Zn at 1.85 Å (3 O)", "other_H_Å": 0.887, "Bader_charge_e": -0.35}, {"nearest_O_Å": 1.436, "next_O_Å": 2.98, "between_those_O_Å": 2.95, "nearest_O's_metals": "Zn at 1.85 Å (3 O), Zn at 1.95 Å (4 O), Zn at 1.95 Å (4 O)", "other_H_Å": 0.887, "Bader_charge_e": 0.34}], "atoms_within_3.5_Å_of_the_moving_H_xyz": "H 0.00 0.00 0.00; H -0.41 -0.75 -0.22; O 0.68 1.18 0.45; Zn 2.37 0.51 0.75; Zn 0.01 1.27 2.28; Zn -0.61 -2.59 -0.27; O 0.59 -0.48 2.88; O 2.56 -1.41 0.65; Zn 0.80 2.99 -0.29; Zn -0.78 -1.78 2.84", "imaginary_wavenumber_cm⁻¹": 339}, "end": {"hydrogen_is": "one H on metal and a hydroxyl", "hydrogen": [{"nearest_O_Å": 2.51, "its_metals": "Zn at 1.58 Å (3 O)", "other_H_Å": 1.563, "Bader_charge_e": -0.43}, {"nearest_O_Å": 0.988, "next_O_Å": 2.99, "between_those_O_Å": 2.94, "nearest_O's_metals": "Zn at 1.93 Å (4 O), Zn at 2.00 Å (4 O), Zn at 2.03 Å (4 O)", "other_H_Å": 1.563, "Bader_charge_e": 0.59}]}, "end_over_the_start_eV": {"r²SCAN": -0.28, "HSE06": -0.34, "DD-PBE0": -0.37, "HISS": -0.41, "HSE06, relaxed": -0.34}, "barrier_eV": {"r²SCAN": 0.26, "HSE06": 0.28, "DD-PBE0": 0.3, "HISS": 0.33, "HSE06, relaxed": 0.28}, "barrier's_range_across_methods": {"eV": 0.07, "percent_of_their_mean": 25}, "zero-point_change_eV": -0.01, "rates": {"100 °C": {"prefactor_THz": 1.2, "log10_of_the_rate_per_second": {"r²SCAN": 8.6, "HSE06": 8.3, "DD-PBE0": 8.0, "HISS": 7.6, "HSE06, relaxed": 8.3}, "range_in_decades": 1.0, "H's_rate_over_D's": 1.8}, "250 °C": {"prefactor_THz": 0.73, "log10_of_the_rate_per_second": {"r²SCAN": 9.4, "HSE06": 9.2, "DD-PBE0": 9.0, "HISS": 8.7, "HSE06, relaxed": 9.2}, "range_in_decades": 0.7, "H's_rate_over_D's": 1.7}, "400 °C": {"prefactor_THz": 0.53, "log10_of_the_rate_per_second": {"r²SCAN": 9.8, "HSE06": 9.6, "DD-PBE0": 9.5, "HISS": 9.3, "HSE06, relaxed": 9.6}, "range_in_decades": 0.5, "H's_rate_over_D's": 1.6}}}, {"hop": "from H₂ to one H on metal and a hydroxyl", "saddles_on_the_way": 1, "H_moves_Å": [3.01, 3.07], "film's_change": {"furthest_move": "Zn by 0.54 Å", "move_over_0.5_Å": "2 Zn", "bonds_broken": "1 Zn–O", "bonds_made": "2 Ga–O"}, "saddle": {"its_unstable_mode_moves_most": "H", "hydrogen": [{"nearest_O_Å": 2.321, "its_metals": "Zn at 1.84 Å (4 O)", "other_H_Å": 0.831, "Bader_charge_e": -0.32}, {"nearest_O_Å": 1.499, "other_H_Å": 0.831, "Bader_charge_e": 0.31}], "atoms_within_3.5_Å_of_the_moving_H_xyz": "H 0.00 0.00 0.00; H 0.82 0.15 -0.05; Zn -0.83 -1.34 -0.95; Zn -1.12 0.13 1.95; O 2.23 0.54 -0.35; O -2.12 -0.95 0.67; O 0.18 1.49 2.12; O 0.56 -1.44 -2.36; Zn 2.21 -0.48 -1.95; O -0.61 -3.07 0.30; O 0.53 3.26 -0.39; Zn 2.18 2.53 -0.45; O -2.13 -1.11 -2.44; Zn -0.21 3.22 1.33", "imaginary_wavenumber_cm⁻¹": 288}, "end": {"hydrogen_is": "one H on metal and a hydroxyl", "hydrogen": [{"nearest_O_Å": 2.469, "its_metals": "Zn at 1.69 Å (4 O), Zn at 1.87 Å (4 O)", "other_H_Å": 1.542, "Bader_charge_e": -0.48}, {"nearest_O_Å": 0.985, "next_O_Å": 2.58, "between_those_O_Å": 3.28, "nearest_O's_metals": "Zn at 1.94 Å (4 O), Ga at 1.97 Å (5 O), Zn at 2.13 Å (3 O)", "other_H_Å": 1.542, "Bader_charge_e": 0.6}]}, "end_over_the_start_eV": {"r²SCAN": -0.13, "HSE06": -0.09, "DD-PBE0": -0.07, "HISS": 0.07, "HSE06, relaxed": -0.09}, "barrier_eV": {"r²SCAN": 0.39, "HSE06": 0.46, "DD-PBE0": 0.48, "HISS": 0.57, "HSE06, relaxed": 0.46}, "barrier's_range_across_methods": {"eV": 0.19, "percent_of_their_mean": 40}, "zero-point_change_eV": 0.01, "rates": {"100 °C": {"prefactor_THz": 2.6, "log10_of_the_rate_per_second": {"r²SCAN": 7.2, "HSE06": 6.3, "DD-PBE0": 5.9, "HISS": 4.7, "HSE06, relaxed": 6.2}, "range_in_decades": 2.5, "H's_rate_over_D's": 1.5}, "250 °C": {"prefactor_THz": 2.2, "log10_of_the_rate_per_second": {"r²SCAN": 8.6, "HSE06": 7.9, "DD-PBE0": 7.7, "HISS": 6.8, "HSE06, relaxed": 7.9}, "range_in_decades": 1.8, "H's_rate_over_D's": 1.6}, "400 °C": {"prefactor_THz": 1.9, "log10_of_the_rate_per_second": {"r²SCAN": 9.4, "HSE06": 8.9, "DD-PBE0": 8.7, "HISS": 8.0, "HSE06, relaxed": 8.8}, "range_in_decades": 1.4, "H's_rate_over_D's": 1.6}}}, {"hop": "H₂ moves to another place", "saddles_on_the_way": 1, "H_moves_Å": [3.92, 3.55], "film's_change": {"furthest_move": "Zn by 0.15 Å"}, "saddle": {"its_unstable_mode_moves_most": "H", "hydrogen": [{"nearest_O_Å": 2.353, "its_metals": "Zn at 1.90 Å (4 O), Zn at 2.20 Å (4 O)", "other_H_Å": 0.794, "Bader_charge_e": -0.27}, {"nearest_O_Å": 1.623, "other_H_Å": 0.794, "Bader_charge_e": 0.26}], "atoms_within_3.5_Å_of_the_moving_H_xyz": "H 0.00 0.00 0.00; H 0.76 0.19 -0.12; Zn -0.89 -1.25 -1.12; Zn -1.20 0.24 1.83; O -2.14 -0.84 0.49; O 2.26 0.69 -0.48; O 0.11 1.59 2.03; O 0.55 -1.26 -2.47; O -0.65 -2.96 0.14; Zn 2.26 -0.33 -2.09; O 0.42 3.31 -0.52; Zn 2.10 2.67 -0.42; Zn 0.76 -3.03 1.52", "imaginary_wavenumber_cm⁻¹": 281}, "end": {"hydrogen_is": "H₂", "hydrogen": [{"nearest_O_Å": 2.504, "its_metals": "Zn at 2.25 Å (4 O)", "other_H_Å": 0.772, "Bader_charge_e": -0.2}, {"nearest_O_Å": 1.82, "other_H_Å": 0.772, "Bader_charge_e": 0.17}]}, "end_over_the_start_eV": {"r²SCAN": 0.23, "HSE06": 0.26, "DD-PBE0": 0.24, "HISS": 0.23, "HSE06, relaxed": 0.26}, "barrier_eV": {"r²SCAN": 0.39, "HSE06": 0.41, "DD-PBE0": 0.4, "HISS": 0.39, "HSE06, relaxed": 0.41}, "barrier's_range_across_methods": {"eV": 0.02, "percent_of_their_mean": 6}, "zero-point_change_eV": 0.05, "rates": {"100 °C": {"prefactor_THz": 0.33, "log10_of_the_rate_per_second": {"r²SCAN": 6.3, "HSE06": 6.0, "DD-PBE0": 6.2, "HISS": 6.3, "HSE06, relaxed": 5.9}, "range_in_decades": 0.3, "H's_rate_over_D's": 1.3}, "250 °C": {"prefactor_THz": 0.36, "log10_of_the_rate_per_second": {"r²SCAN": 7.8, "HSE06": 7.6, "DD-PBE0": 7.7, "HISS": 7.8, "HSE06, relaxed": 7.6}, "range_in_decades": 0.2, "H's_rate_over_D's": 1.5}, "400 °C": {"prefactor_THz": 0.35, "log10_of_the_rate_per_second": {"r²SCAN": 8.6, "HSE06": 8.5, "DD-PBE0": 8.6, "HISS": 8.6, "HSE06, relaxed": 8.5}, "range_in_decades": 0.2, "H's_rate_over_D's": 1.5}}}], "notes": ["It also shifts to and from a neighbouring place, over less than 0.2 eV and with too low a barrier back to count as a hop."]}], "note_on_the_runs": "A run of rough relaxations has up to four, with the time of all and the steps of the longest.", "run_times": ["rough r²SCAN relaxations of a search, in our DFT code, 18 runs (158 atoms): 123 to 2,247 s each on 4 vCPUs (AMD EPYC, Intel Xeon).", "rough r²SCAN bands, with their saddles and descents, in our DFT code, 51 runs (158 atoms): 228 to 7,092 s each on 4 vCPUs (AMD EPYC, Intel Xeon).", "rough r²SCAN bands, with their saddles and descents, in our DFT code, 8 runs (158 atoms): 9 to 102 s each on one H100.", "rough r²SCAN bands, with their saddles and descents, in our DFT code, 3 runs (158 atoms): 269 to 1,277 s each on 8 vCPUs (AMD EPYC 9755).", "r²SCAN saddle search and single point, in our DFT code, 3 runs (158 atoms): 13 to 16 s each on one H100.", "single points in HSE06, DD-PBE0, HISS, with the search for lower states, in our DFT code, 6 runs (158 atoms): 35 to 45 s each on one H100.", "HSE06 saddle search and single point, in our DFT code, 3 runs (158 atoms): 22 to 26 s each on one H100.", "r²SCAN relaxation and single point, in our DFT code, 3 runs (158 atoms): 12 to 15 s each on one H100.", "HSE06 relaxation and single point, in our DFT code, 3 runs (158 atoms): 20 to 35 s each on one H100.", "the whole cell's rough r²SCAN force constants, by finite differences, in our DFT code, 4 runs (158 atoms): 149 to 177 s each on one H100."]}